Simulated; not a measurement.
{"fragment": "HF", "formula": "HF", "covered_by": "F*, about 7.8 a nm²", "face": "Ir(111)", "about": "Part of a network of reactions for the thermal atomic layer deposition of Ir on itself. The slab was cut from the crystal at rev-vdW-DF2's lattice (a = 3.859 Å), and is 11.1 Å thick, with its lowest 67% of atoms held. In rev-vdW-DF2's tests of this slab with Cl, CO and an adatom, a finer k-mesh than the energies' moved an energy of adsorption by up to 0.02 eV (1.0%), a wider cell (where the site was the same) by 0.05 eV (2.3%), and more held layers by 0.06 eV (2.9%), where the percentages are of those energies' mean size.", "method": "Plane-wave PAW DFT. rev-vdW-DF2 made the structures and vibrations, from starts that learned potentials proposed, and r²SCAN+rVV10, optB88-vdW and RPBE are single points on those structures. optB88-vdW is close kin to rev-vdW-DF2, so their agreement shows little. RPBE has no dispersion, so it binds large fragments too weakly, to the slab and to each other. A star marks what is adsorbed. Energies are electronic, with no zero-point energy unless they say so. PET-MAD ran with D3 dispersion.", "no_result": "In DFT no start left it on the surface with the layer and the slab whole, and with no bond to a spectator that would count here as another species. That doesn't show that it can't bind.", "run_times": ["a search for a fragment's layers with the learned potential PET-MAD (118 atoms): 2,085 s on 16 vCPUs (AMD EPYC).", "anneals by molecular dynamics, and relaxations with a learned potential, and not DFT (104 atoms): 139 s on one shared H100.", "relaxations with a learned potential, and not DFT, 2 runs (104 to 106 atoms): 1 to 2 s each on one shared H100.", "rev-vdW-DF2 relaxation of a slab, 6 runs (104 to 106 atoms): 63 to 483 s each on 16 vCPUs (AMD EPYC, Intel Xeon).", "rev-vdW-DF2 single point on a slab, with a search for lower electronic states, 2 runs (104 atoms): 214 to 482 s each on 16 vCPUs (AMD EPYC, Intel Xeon).", "a search for a fragment's poses with the learned potential PET-MAD (98 atoms): 159 s on 16 vCPUs (AMD EPYC).", "a search for a fragment's poses among spectators with the learned potential PET-MAD (106 atoms): 362 s on 16 vCPUs (AMD EPYC).", "r²SCAN+rVV10 single point on a slab, with a search for lower electronic states (104 atoms): 203 s on 16 vCPUs (AMD EPYC).", "optB88-vdW single point on a slab, with a search for lower electronic states (104 atoms): 80 s on 16 vCPUs (AMD EPYC).", "RPBE single point on a slab, with a search for lower electronic states (104 atoms): 52 s on 16 vCPUs (AMD EPYC)."]}